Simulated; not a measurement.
{"reaction": "Ru(dmpd)2 + HCOOH → Ru(HCOO)(dmpd) + Hdmpd", "what": "Protolysis in the gas: the HCOO of HCOOH takes the place of dmpd on Ru, and that leaves with its H.", "abbreviations": {"dmpd": "2,4-dimethylpentadienyl, C7H11", "Hdmpd": "2,4-dimethyl-1,3-pentadiene, C7H12", "HCOO": "formate"}, "about": "One reaction of two uncharged molecules in the gas. The first is a precursor for atomic layer or chemical vapour deposition, a fragment of one or the product of its earlier exchanges, and the other a co-reactant, etchant, by-product or radical that it may meet. Such reactions run where doses overlap, and are only analogues of those on a surface. The reaction was listed by rule, so the same pair may react faster in another way, and its molecules may never have been made. Each is taken as a monomer, though some, such as BH3 and many of Al's, dimerise. Formulas show which atoms are joined, and no multiple bonds.", "method": {"program": "PySCF 2.15.1, in Gaussian basis sets with density fitting. Elements beyond Kr have scalar-relativistic core potentials, and lighter ones no relativity.", "search": "The learned potential OrbMol-v2 searched each molecule's shapes, conformers and spins. It sought the path from random guesses with the bonds half made, and by drawing the free molecules together, and followed each saddle down on both sides. Isomers of one complex are taken to interconvert freely.", "structures": "The lowest few forms of each molecule and the lowest path's saddles were relaxed in ωB97X-D3(BJ), in def2-TZVP with def2-SVP on C and H. So were that path's intermediates, and the reactants' complex and the deepest one where the potential binds them by over 34 kJ/mol, in one whole spin. That functional also gave the harmonic vibrations (by finite differences), the dipoles, the Mayer bond orders and the Hirshfeld charges, whose free atoms are spherical, spin-restricted Hartree–Fock ones.", "energies": "Single points on those structures in def2-TZVPD, with no counterpoise correction. ωB97M-V is the main method, and each molecule has the spin that is lowest in it. Open shells are unrestricted, and so is a singlet saddle, pair's complex or molecule with a partly filled d shell, where ωB97X-D3(BJ) finds that lower. Those states were tested for stability only in that functional, from which the others start. The d⁰ molecules of Cr, Ru and Os were tested too, unless a doubt says otherwise, but are taken as open shells only where all four functionals prefer that by 8 kJ/mol or more, since exact exchange favours it. Other singlet molecules are restricted and untested. r²SCAN has no exact exchange, and usually puts barriers too low. Spin–orbit coupling is left out, but for the levels of free O, OH and halogen atoms, which are from separate first-order PBE0 runs in our DFT code.", "thermal_terms": "Ideal gases at 1 bar, of rigid rotors with unscaled harmonic vibrations, each in one conformer. The entropy of modes under about 100 cm⁻¹ is damped by Grimme's formula. All the methods share these terms.", "rates": "Transition-state theory from the free reactants over each saddle, with Eckart's tunnelling. That is in series with their meeting, as hard spheres 5 Å across, and with the products' parting, by detailed balance with such a meeting (or for a single product, with its falling apart at kT/h). They're forward rates, in the limit of high pressure, with any complex in a steady state. An error of 10 kJ/mol changes one eightfold at 300 °C. The shared entropies' error can be tenfold too, and isn't in the spread."}, "known_errors": ["Against measurements on small molecules, ωB97M-V missed three of our five marks. Its reaction enthalpies are off by 7 kJ/mol on average (8%) in 27 cases with no transition metal, which passed, and by 20 (24%) in 14 with one, which missed. Its 16 rates of abstraction are off threefold on average, which passed. Its 12 other rates are off twentyfold, and their changes between like cases by 106%, which missed. The worst are its only two of transition metals: Ti(NMe2)4 with NH3 is ten million times too slow, for no known reason, and Fe(CO)4 with H2, which changes spin, 20,000 times too fast. Its 20 activation energies are off by 7 kJ/mol (42%), which missed. In that order CCSD(T), which lacks that Ti case, is off by 6%, 16%, elevenfold, eightfold and 21%. Four more cases have no calculated rate. Nearly all the rates are of silanes and germanes, and none is of Mo, W, Ru, Rh or Ir, nor of an exchange between centres, a silylation, an addition to an oxo or a transfer of O.", "In 47 random cases with a rate, most of them small, a separate search from other random starts gave one over ten times higher in 1 (2%), by 300,000 times, and over ten times lower in 2.", "DFT refines only the potential's lowest saddle for a stage, unless that fails. "], "molecules": {"Ru(dmpd)2": {"spin": "singlet", "reacting_bonds": ["Ru–C 2.15 Å, order 0.51; summed over that group's 5 donor atoms, 2.79"], "charges_e": ["Ru +0.38"], "dipole_D": 2.13, "symmetry_number": 2}, "HCOOH": {"spin": "singlet", "reacting_bonds": ["H–O 0.97 Å, order 0.95"], "dipole_D": 1.52, "symmetry_number": 1}, "Ru(HCOO)(dmpd)": {"spin": "singlet", "reacting_bonds": ["Ru–O 2.13 Å, order 0.41; summed over that group's 2 donor atoms, 0.79"], "charges_e": ["Ru +0.43"], "dipole_D": 2.14, "symmetry_number": 1}, "Hdmpd": {"spin": "singlet", "reacting_bonds": ["H–C 1.10 Å, order 0.96"], "dipole_D": 0.53, "symmetry_number": 1}}, "reaction_enthalpy_at_298_K_kJ_mol": {"ωB97M-V": 76.9, "PW6B95-D3(BJ)": 74.4, "PBE0-D3(BJ)": 85.2, "r²SCAN-D4": 74.4, "range": "10.8 kJ/mol, 14% of their mean size", "signs": "agree"}, "of_which_zero_point_kJ_mol": -6.4, "reaction_entropy_at_298_K_J_mol_K": 69.9, "ωB97M-V_reaction_free_energy_at_1_bar_kJ_mol": {"100 °C": 51.3, "200 °C": 45.1, "300 °C": 39.0, "400 °C": 33.1}, "paths": [{"whole_spin": "singlet", "tries": 256, "path": "The lowest found. A lower one may exist.", "stages": [{"saddle_between": "the reactants' complex and the products' complex, by descents on the potential, whose saddle is like this one", "imaginary_mode_cm-1": "1279i", "enthalpy_over_the_free_reactants_at_298_K_kJ_mol": {"ωB97M-V": 35.0, "PW6B95-D3(BJ)": 39.9, "PBE0-D3(BJ)": 32.8, "r²SCAN-D4": 15.9, "range": "24.0 kJ/mol, 78% of their mean size", "signs": "agree"}, "of_which_zero_point_kJ_mol": -9.1, "entropy_at_298_K_J_mol_K": -176.0, "parting": ["Ru–C 2.11 Å, order 0.62; summed over that group's 5 donor atoms, 2.81", "H–O 1.24 Å, order 0.47"], "forming": ["Ru–O 2.13 Å, order 0.41; summed over that group's 2 donor atoms, 0.46", "H–C 1.46 Å, order 0.40"], "other_bonds_between_the_two": ["Ru–H 2.14 Å, order 0.14"], "charge_on_the_first_reactants_atoms_e": 0.09, "structure_Å": "Ru 0.00 0.00 0.00; C 1.25 -1.30 1.21; H 2.18 -1.74 0.84; H 0.52 -2.01 1.63; C 1.30 0.03 1.71; C 2.59 0.80 1.74; H 3.00 0.75 2.76; H 2.44 1.87 1.50; H 3.35 0.38 1.06; C 0.07 0.68 2.04; H 0.17 1.77 2.15; C -0.99 0.15 2.95; C -0.75 -0.79 3.87; H -1.54 -1.14 4.54; H 0.24 -1.25 3.98; C -2.34 0.81 2.82; H -3.05 0.44 3.56; H -2.25 1.91 2.95; H -2.74 0.64 1.81; C 0.40 -0.69 -2.14; H -0.28 -0.31 -2.91; H 0.89 -1.61 -2.46; C 1.36 0.27 -1.59; C 2.82 -0.07 -1.65; H 3.44 0.61 -1.06; H 3.00 -1.10 -1.30; H 3.16 -0.02 -2.70; C 0.98 1.56 -1.11; H 1.79 2.20 -0.75; C -0.35 2.00 -0.80; C -1.49 1.20 -1.07; H -2.41 1.51 -0.58; H -1.63 0.71 -2.03; C -0.50 3.26 0.02; H -0.69 4.11 -0.66; H -1.34 3.18 0.71; H 0.41 3.49 0.60; O -1.55 -1.30 0.69; C -1.99 -2.12 -0.14; H -2.79 -2.80 0.19; O -1.58 -2.24 -1.33; H -0.66 -1.42 -1.46"}], "lowest_complexes_found": [{"what": "the reactants' complex", "enthalpy_over_the_free_reactants_at_298_K_kJ_mol": {"ωB97M-V": -35.0, "PW6B95-D3(BJ)": -31.5, "PBE0-D3(BJ)": -34.5, "r²SCAN-D4": -34.9, "range": "3.5 kJ/mol, 10% of their mean size", "signs": "agree"}, "entropy_at_298_K_J_mol_K": -148.9, "parting": ["Ru–C 2.17 Å, order 0.70; summed over that group's 5 donor atoms, 2.79", "H–O 0.99 Å, order 0.84"], "forming": ["Ru–O 3.69 Å, order 0.00", "H–C 2.28 Å, order 0.05"], "charge_on_the_first_reactants_atoms_e": 0.06}]}], "rates": {"°C": [100, 200, 300, 400], "log10_rate_constant_cm3_per_molecule_and_s": {"ωB97M-V": [-20.6, -19.4, -18.6, -18.0], "PW6B95-D3(BJ)": [-21.2, -19.9, -19.0, -18.4], "PBE0-D3(BJ)": [-20.3, -19.1, -18.4, -17.8], "r²SCAN-D4": [-17.9, -17.3, -16.8, -16.5], "range": [3.3, 2.6, 2.2, 1.9]}, "ωB97M-V_log10_chance_per_collision": [-11.1, -10.0, -9.2, -8.7], "ωB97M-V_limited_at_300_°C_by": "a saddle", "ωB97M-V_tunnelling_factor_at_the_highest_saddle": [1.0, 1.0, 1.0, 1.0]}, "doubts": ["Some of these results are doubtful; see the notes after them."], "notes_on_the_results": {"doubts": ["On the potential the singlet saddle's descent towards the reactants stops in a strained form, about 21 kJ/mol over them. The way between the two wasn't sought, so the barrier may be higher."]}, "run_times": ["search over shapes, conformers and spins, with the learned potential OrbMol-v2 (37 atoms): 268 s on 16 vCPUs (AMD EPYC).", "ωB97X-D3(BJ) relaxations and vibrations, and single points in four functionals, in PySCF (37 atoms): 5,352 s on 16 vCPUs (AMD EPYC).", "search over shapes, conformers and spins, with the learned potential OrbMol-v2, 3 runs (5 to 23 atoms): 21 to 131 s each on 4 vCPUs (AMD EPYC).", "ωB97X-D3(BJ) relaxations and vibrations, and single points in four functionals, in PySCF (5 atoms): 63 s on 4 vCPUs (AMD EPYC).", "ωB97X-D3(BJ) relaxations and vibrations, and single points in four functionals, in PySCF, 2 runs (19 to 23 atoms): 554 to 7,285 s each on 8 vCPUs (AMD EPYC).", "search for a reaction's path, with the learned potential OrbMol-v2, 2 runs (42 atoms): 3,967 to 4,232 s each on 16 vCPUs (AMD EPYC).", "ωB97X-D3(BJ) saddle search and vibrations, and single points in four functionals, in PySCF (42 atoms): 6,752 s on 32 vCPUs (Intel Xeon).", "ωB97X-D3(BJ) relaxation of a complex, its vibrations, and single points in four functionals, in PySCF (42 atoms): 9,372 s on 32 vCPUs (AMD EPYC)."]}